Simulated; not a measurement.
{"material": "Pnma Sb₂Se₃(100) on P2₁3 RuSi(110)", "family": "junctions of semiconductors and insulators", "design": {"substrate": "RuSi", "film": "Sb2Se3", "fit": 1}, "method": "One abrupt interface between two stoichiometric slabs in vacuum, at 0 K, with the film strained to the substrate. Indices are on the axes of each space group's standard setting. Each crystal was relaxed beforehand in r²SCAN+rVV10 in VASP. The learned potential PET-MAD ranked its faces and endings, and with D3 chose the arrangement, and but for magnetic metals and some other magnets set the film's thinning and inner displacements and each slab's far face, which DFT holds as they are. r²SCAN+rVV10 in our DFT code (PAW, 480 eV, dipole correction) relaxed up to 6 Å on each side of the interface, and the same atoms of each slab alone, for up to three pairs of endings. The values are those of the pair with the highest work of separation less the cost of its two cuts, which is the potential's less what the bare slabs gain in DFT. Band edges are those of the unstrained bulk crystals in HSE06, plus any spin–orbit shift from r²SCAN in VASP, lined up by the atoms' potentials in each slab's middle, and followed to the interface along any field there.", "check_against_measurements": {"summary": "The valence offsets were compared with published measurements on 103 pairs, whatever face was measured, and the conduction offsets on 40, many of them derived from measured gaps. They were 0.91 and 0.93 eV off (root mean square). Half of the valence offsets were within 0.38 eV, but 19 missed by over 1 eV, and the worst by 3.9 eV. Sorted afterwards, those with a face that is said to be made neutral by a partly filled plane, or with a warning of a field, did no better than predicting no change, and those with a gap of over 6 eV were about 1.2 eV off. The work and the dipole are unchecked. About a fifth of the library was added after this comparison: most of its magnets, ordered alloys and semimetals, every crystal of over 24 atoms, and those with Pr, Nd or a noble gas.", "properties": {"valence offset": {"bar": "missed, with a mean error in a change of 0.92 eV, against a bar of 0.35 and 1.76 for predicting no change", "least_change_taken_as_resolved": "0.95 eV"}, "conduction offset": {"bar": "missed, with a mean error in a change of 0.70 eV, against a bar of 0.35 and 1.42 for predicting no change", "least_change_taken_as_resolved": "0.95 eV"}}}, "warnings": ["Nothing tests how far the two crystals would react in time, or whether this interface could be grown. Other faces, endings or oxygen contents can give very different values."], "caution": "Some of these results are doubtful; see the notes after them.", "substrate": {"formula": "RuSi", "space_group": "P2_13", "lattice_lengths_A": [4.701, 4.701, 4.701], "face": "(110)", "cells_in_the_ending": 1, "outer_planes_before_relaxing": "Si, RuSi at 0.6 Å, Ru₂ at 1.4 Å, RuSi at 2.2 Å", "on_the_relaxed_bare_face": "each element's outermost atom lies at a depth of 0.0 Å for Si and 0.5 Å for Ru", "hse06_gap_eV": 0.7, "r2scan_rvv10_gap_without_spin_orbit_coupling_eV": 0.3, "spin_orbit_coupling_included": true, "bare_ionisation_energy_eV": 5.49, "bare_electron_affinity_eV": 4.79}, "film": {"formula": "Sb2Se3", "space_group": "Pnma", "lattice_lengths_A": [11.993, 3.991, 11.636], "face": "(100)", "cells_in_the_ending": 1, "outer_planes_before_relaxing": "Se, SbSe at 0.9 Å, SbSe at 2.0 Å, SbSe at 3.0 Å", "on_the_relaxed_bare_face": "each element's outermost atom lies at a depth of 0.0 Å for Se and 0.8 Å for Sb", "note": "The lattice lengths are the unstrained crystal's, and the bare levels the strained film's.", "hse06_gap_eV": 1.34, "r2scan_rvv10_gap_without_spin_orbit_coupling_eV": 1.12, "spin_orbit_coupling_included": true, "bare_ionisation_energy_eV": 5.51, "bare_electron_affinity_eV": 4.17}, "fit": "2 cells of Sb₂Se₃(100) on 3 of RuSi(110), with [010] along [1-11], in 93.8 Å² and 248 atoms; the film is strained by +2.0% and −1.0% in the plane and −0.2% along its normal", "values": {"valence_offset_eV": -0.45, "conduction_offset_eV": 0.19, "work_of_separation_J_per_m2": 1.27, "shortest_distance_across_A": 2.33, "interface_dipole_eV": -0.43, "alignment": "straddling (type I), with the lower conduction edge in RuSi and the higher valence edge in RuSi"}, "standard_errors": {}, "definitions": {"valence_offset_eV": "The film's valence edge less the substrate's.", "conduction_offset_eV": "The film's conduction edge less the substrate's.", "work_of_separation_J_per_m2": "The energy to part the interface into two relaxed slabs, with the film still strained.", "shortest_distance_across_A": "The shortest distance between an atom of the substrate and one of the film.", "interface_dipole_eV": "How far joining raises the film's levels against the substrate's, from where a common vacuum level puts them."}, "search": ["the learned potential PET-MAD, with D3's dispersion, relaxed 32 placings, and has a work of separation of 1.26 J/m² for this one", "RuSi ends, before relaxing and in one cell of its face, in Si, RuSi at 0.6 Å, Ru₂ at 1.4 Å, RuSi at 2.2 Å", "Sb₂Se₃ ends, before relaxing and in one cell of its face, in Se, SbSe at 0.9 Å, SbSe at 2.0 Å, SbSe at 3.0 Å"], "other_endings": [], "bonding": "shortest distance across 2.33 Å (Se–Si, the film's atom first); contacts within 1.17 times their covalent radii and 0.7 Å of both atoms' shortest: Se–Si 4.3 per nm² at 2.33–2.37 Å, Se–Ru 6.4 per nm² at 2.52–2.66 Å, Sb–Ru 4.3 per nm² at 2.58–3.22 Å", "structure": {"cell_A": [[4.701, 6.648, 0.0], [-9.402, 6.648, 0.0], [0.0, 0.0, 60.48]], "symbols": "Si Ru Si Ru Ru Ru Si Si Si Ru Si Ru Ru Ru Si Si Si Ru Si Ru Ru Ru Si Si Si Ru Si Ru Ru Ru Si Si Si Ru Si Ru Ru Ru Si Si Si Ru Si Ru Ru Ru Si Si Si Ru Si Ru Ru Ru Si Si Si Ru Si Ru Ru Ru Si Si Si Ru Si Ru Ru Ru Si Si Si Ru Si Ru Ru Ru Si Si Si Ru Si Ru Ru Ru Si Si Si Ru Si Ru Ru Ru Si Si Si Ru Si Ru Ru Ru Si Si Si Ru Si Ru Ru Ru Si Si Si Ru Si Ru Ru Ru Si Si Si Ru Si Ru Ru Ru Si Si Si Ru Si Ru Ru Ru Si Si Si Ru Si Ru Ru Ru Si Si Si Ru Si Ru Ru Ru Si Si Si Ru Si Ru Ru Ru Si Si Si Ru Si Ru Ru Ru Si Si Se Sb Se Se Sb Sb Se Se Sb Se Se Sb Se Se Sb Sb Se Se Sb Se Se Sb Se Se Sb Sb Se Se Sb Se Se Sb Se Se Sb Sb Se Se Sb Se Se Sb Se Se Sb Sb Se Se Sb Se Se Sb Se Se Sb Sb Se Se Sb Se Se Sb Se Se Sb Sb Se Se Sb Se Se Sb Se Se Sb Sb Se Se Sb Se", "substrate_atoms": 168, "positions_from_the_learned_potential_A": [[-1.86, 9.88, 6.75], [-4.18, 9.28, 7.27], [-2.81, 7.29, 7.42], [-5.18, 6.75, 8.02], [-2.8, 11.65, 8.15], [-1.78, 9.07, 8.96], [-5.09, 4.45, 8.69], [-4.26, 8.38, 9.49], [-6.61, 6.61, 9.94], [-4.16, 12.5, 10.53], [-2.75, 10.6, 10.53], [-0.56, 9.98, 11.34], [-2.9, 8.31, 11.42], [-6.49, 5.78, 12.19], [-0.41, 7.73, 12.19], [-4.29, 11.63, 12.78], [-1.94, 9.97, 13.27], [-4.14, 9.17, 13.85], [-2.76, 7.23, 13.85], [-0.56, 6.65, 14.65], [-2.92, 11.63, 14.72], [-1.79, 9.11, 15.52], [-5.11, 4.4, 15.52], [-4.29, 8.31, 16.1], [-1.94, 6.65, 16.59], [-4.14, 12.5, 17.18], [-2.76, 10.56, 17.18], [-0.56, 9.97, 17.98], [-2.92, 8.31, 18.04], [-6.49, 5.78, 18.84], [-0.41, 7.73, 18.84], [-4.29, 11.63, 19.42], [-1.94, 9.97, 19.92], [-4.14, 9.17, 20.5], [-2.76, 7.23, 20.5], [-0.56, 6.65, 21.3], [-2.92, 11.63, 21.37], [-1.79, 9.11, 22.16], [-5.11, 4.4, 22.16], [-4.29, 8.31, 22.75], [-1.94, 6.65, 23.24], [-4.14, 12.5, 23.83], [-2.76, 10.56, 23.83], [-0.57, 9.98, 24.61], [-2.91, 8.3, 24.69], [-6.49, 5.79, 25.54], [-0.41, 7.71, 25.45], [-4.27, 11.68, 26.07], [-1.99, 9.88, 26.51], [-4.2, 9.18, 27.13], [-2.76, 7.19, 27.19], [-0.49, 6.62, 27.95], [-2.92, 11.55, 28.02], [-1.95, 8.9, 28.81], [-5.32, 4.25, 28.42], [-4.21, 8.34, 29.33], [-6.56, 9.88, 6.75], [0.52, 2.63, 7.27], [-7.51, 7.29, 7.42], [4.22, 6.75, 8.02], [1.9, 5.0, 8.15], [-6.48, 9.07, 8.96], [-5.09, 11.1, 8.69], [0.44, 1.73, 9.49], [2.79, 6.61, 9.94], [0.54, 5.86, 10.53], [1.96, 3.95, 10.53], [-5.26, 9.98, 11.34], [-7.6, 8.31, 11.42], [2.92, 5.78, 12.19], [-5.11, 7.73, 12.19], [0.41, 4.99, 12.78], [-6.64, 9.97, 13.27], [0.56, 2.53, 13.85], [-7.46, 7.23, 13.85], [-5.27, 6.65, 14.65], [1.79, 4.99, 14.72], [-6.49, 9.11, 15.52], [-5.11, 11.05, 15.52], [0.41, 1.66, 16.1], [-6.64, 6.65, 16.59], [0.56, 5.85, 17.18], [1.94, 3.91, 17.18], [-5.27, 9.97, 17.98], [-7.62, 8.31, 18.04], [2.92, 5.78, 18.84], [-5.11, 7.73, 18.84], [0.41, 4.99, 19.42], [-6.64, 9.97, 19.92], [0.56, 2.53, 20.5], [-7.46, 7.23, 20.5], [-5.27, 6.65, 21.3], [1.79, 4.99, 21.37], [-6.49, 9.11, 22.16], [-5.11, 11.05, 22.16], [0.41, 1.66, 22.75], [-6.64, 6.65, 23.24], [0.56, 5.85, 23.83], [1.94, 3.91, 23.83], [-5.26, 9.98, 24.61], [-7.61, 8.3, 24.67], [2.91, 5.79, 25.48], [-5.12, 7.71, 25.46], [0.44, 4.99, 26.05], [-6.64, 9.88, 26.54], [0.55, 2.54, 27.07], [-7.44, 7.2, 27.3], [-5.21, 6.62, 27.98], [1.83, 4.9, 27.96], [-6.65, 8.98, 28.86], [-5.3, 10.96, 28.57], [0.48, 1.73, 29.31], [-1.86, 3.23, 6.75], [0.52, 9.28, 7.27], [1.89, 7.29, 7.42], [-0.48, 6.75, 8.02], [-2.8, 5.0, 8.15], [-1.78, 2.42, 8.96], [-0.39, 4.45, 8.69], [0.44, 8.38, 9.49], [-1.91, 6.61, 9.94], [-4.16, 5.86, 10.53], [-2.75, 3.95, 10.53], [-0.56, 3.34, 11.34], [1.8, 8.31, 11.42], [-1.79, 5.78, 12.19], [-0.41, 1.08, 12.19], [-4.29, 4.99, 12.78], [-1.94, 3.32, 13.27], [0.56, 9.17, 13.85], [1.94, 7.23, 13.85], [4.14, 6.65, 14.65], [-2.92, 4.99, 14.72], [-1.79, 2.46, 15.52], [-0.41, 4.4, 15.52], [0.41, 8.31, 16.1], [2.76, 6.65, 16.59], [-4.14, 5.85, 17.18], [-2.76, 3.91, 17.18], [-0.56, 3.32, 17.98], [1.79, 8.31, 18.04], [-1.79, 5.78, 18.84], [-0.41, 1.08, 18.84], [-4.29, 4.99, 19.42], [-1.94, 3.32, 19.92], [0.56, 9.17, 20.5], [1.94, 7.23, 20.5], [4.14, 6.65, 21.3], [-2.92, 4.99, 21.37], [-1.79, 2.46, 22.16], [-0.41, 4.4, 22.16], [0.41, 8.31, 22.75], [2.76, 6.65, 23.24], [-4.14, 5.85, 23.83], [-2.76, 3.91, 23.83], [-0.56, 3.31, 24.6], [1.79, 8.3, 24.68], [-1.78, 5.76, 25.5], [-0.4, 1.04, 25.47], [-4.25, 5.01, 26.06], [-1.94, 3.29, 26.54], [0.54, 9.2, 27.11], [1.98, 7.18, 27.25], [4.21, 6.62, 27.9], [-2.9, 4.93, 28.03], [-1.77, 2.37, 28.84], [-0.43, 4.32, 28.53], [0.65, 8.23, 29.22], [2.79, 4.35, 53.73], [-4.08, 11.69, 52.88], [1.51, 7.76, 52.89], [-3.56, 8.84, 51.74], [1.31, 5.4, 51.64], [-0.62, 9.25, 50.78], [-4.86, 12.25, 50.5], [-0.62, 6.77, 49.68], [-4.51, 9.48, 49.42], [-1.85, 10.12, 48.61], [1.67, 5.13, 47.65], [1.4, 7.82, 46.88], [-4.18, 11.76, 46.66], [-1.34, 7.27, 45.79], [2.97, 4.21, 45.49], [-2.02, 10.26, 44.79], [2.28, 7.21, 44.51], [-4.29, 9.37, 43.63], [-0.48, 6.65, 43.42], [-0.73, 9.35, 42.63], [2.79, 4.37, 41.67], [-4.01, 11.64, 40.9], [1.6, 7.71, 40.68], [-3.59, 8.88, 39.79], [1.5, 5.28, 39.5], [-0.57, 9.21, 38.81], [-4.86, 12.25, 38.52], [-0.64, 6.77, 37.65], [-4.47, 9.49, 37.42], [-1.85, 10.12, 36.64], [1.71, 5.26, 35.61], [1.07, 7.97, 34.8], [-4.06, 11.81, 34.41], [-1.4, 7.29, 33.86], [2.86, 4.37, 33.53], [-2.47, 11.39, 32.38], [2.28, 7.3, 32.5], [-5.54, 8.92, 31.13], [-1.63, 6.62, 30.33], [-0.59, 9.06, 31.02], [0.44, 1.03, 53.73], [-6.43, 8.37, 52.88], [-0.84, 4.43, 52.89], [-5.91, 5.52, 51.74], [-1.04, 2.08, 51.64], [-2.97, 5.92, 50.78], [-7.21, 8.93, 50.5], [-2.97, 3.44, 49.68], [-6.86, 6.15, 49.42], [-4.2, 6.8, 48.61], [-0.68, 1.81, 47.65], [-0.95, 4.49, 46.88], [-6.53, 8.44, 46.66], [-3.69, 3.94, 45.79], [0.62, 0.89, 45.49], [-4.37, 6.94, 44.79], [-0.08, 3.89, 44.51], [-6.64, 6.05, 43.63], [-2.83, 3.33, 43.42], [-3.08, 6.03, 42.63], [0.44, 1.04, 41.67], [-6.36, 8.31, 40.9], [-0.75, 4.38, 40.68], [-5.95, 5.55, 39.79], [-0.85, 1.96, 39.5], [-2.92, 5.88, 38.81], [-7.21, 8.93, 38.52], [-2.99, 3.45, 37.65], [-6.82, 6.17, 37.42], [-4.2, 6.8, 36.64], [-0.76, 1.87, 35.71], [-1.3, 4.82, 34.74], [-6.55, 8.52, 34.63], [-3.71, 4.05, 33.77], [0.25, 1.27, 33.49], [-5.25, 6.88, 32.93], [-0.06, 3.95, 32.5], [-4.11, 12.3, 30.18], [-2.32, 3.04, 31.28], [-4.36, 5.61, 30.11]], "relaxed_positions_A": [[-1.86, 9.88, 6.75], [-4.18, 9.28, 7.27], [-2.81, 7.29, 7.42], [-5.18, 6.75, 8.02], [-2.8, 11.65, 8.15], [-1.78, 9.07, 8.96], [-5.09, 4.45, 8.69], [-4.26, 8.38, 9.49], [-6.61, 6.61, 9.94], [-4.16, 12.5, 10.53], [-2.75, 10.6, 10.53], [-0.56, 9.98, 11.34], [-2.9, 8.31, 11.42], [-6.49, 5.78, 12.19], [-0.41, 7.73, 12.19], [-4.29, 11.63, 12.78], [-1.94, 9.97, 13.27], [-4.14, 9.17, 13.85], [-2.76, 7.23, 13.85], [-0.56, 6.65, 14.65], [-2.92, 11.63, 14.72], [-1.79, 9.11, 15.52], [-5.11, 4.4, 15.52], [-4.29, 8.31, 16.1], [-1.94, 6.65, 16.59], [-4.14, 12.5, 17.18], [-2.76, 10.56, 17.18], [-0.56, 9.97, 17.98], [-2.92, 8.31, 18.04], [-6.49, 5.78, 18.84], [-0.41, 7.73, 18.84], [-4.29, 11.63, 19.42], [-1.94, 9.97, 19.92], [-4.14, 9.17, 20.5], [-2.76, 7.23, 20.5], [-0.56, 6.65, 21.3], [-2.92, 11.63, 21.37], [-1.79, 9.11, 22.16], [-5.11, 4.4, 22.16], [-4.29, 8.31, 22.75], [-1.94, 6.65, 23.24], [-4.14, 12.5, 23.83], [-2.76, 10.56, 23.83], [-0.56, 9.97, 24.61], [-2.91, 8.3, 24.68], [-6.49, 5.78, 25.49], [-0.4, 7.71, 25.48], [-4.3, 11.66, 26.08], [-1.98, 9.89, 26.52], [-4.17, 9.18, 27.1], [-2.77, 7.19, 27.19], [-0.49, 6.61, 27.98], [-2.93, 11.57, 27.99], [-1.93, 8.9, 28.81], [-5.33, 4.28, 28.47], [-4.23, 8.41, 29.34], [-6.56, 9.88, 6.75], [0.52, 2.63, 7.27], [-7.51, 7.29, 7.42], [4.22, 6.75, 8.02], [1.9, 5.0, 8.15], [-6.48, 9.07, 8.96], [-5.09, 11.1, 8.69], [0.44, 1.73, 9.49], [2.79, 6.61, 9.94], [0.54, 5.86, 10.53], [1.96, 3.95, 10.53], [-5.26, 9.98, 11.34], [-7.6, 8.31, 11.42], [2.92, 5.78, 12.19], [-5.11, 7.73, 12.19], [0.41, 4.99, 12.78], [-6.64, 9.97, 13.27], [0.56, 2.53, 13.85], [-7.46, 7.23, 13.85], [-5.27, 6.65, 14.65], [1.79, 4.99, 14.72], [-6.49, 9.11, 15.52], [-5.11, 11.05, 15.52], [0.41, 1.66, 16.1], [-6.64, 6.65, 16.59], [0.56, 5.85, 17.18], [1.94, 3.91, 17.18], [-5.27, 9.97, 17.98], [-7.62, 8.31, 18.04], [2.92, 5.78, 18.84], [-5.11, 7.73, 18.84], [0.41, 4.99, 19.42], [-6.64, 9.97, 19.92], [0.56, 2.53, 20.5], [-7.46, 7.23, 20.5], [-5.27, 6.65, 21.3], [1.79, 4.99, 21.37], [-6.49, 9.11, 22.16], [-5.11, 11.05, 22.16], [0.41, 1.66, 22.75], [-6.64, 6.65, 23.24], [0.56, 5.85, 23.83], [1.94, 3.91, 23.83], [-5.27, 9.97, 24.61], [-7.61, 8.3, 24.67], [2.9, 5.8, 25.47], [-5.11, 7.7, 25.48], [0.44, 4.99, 26.06], [-6.65, 9.91, 26.54], [0.54, 2.51, 27.06], [-7.45, 7.2, 27.26], [-5.21, 6.64, 27.93], [1.81, 4.9, 27.97], [-6.63, 9.0, 28.82], [-5.29, 10.97, 28.63], [0.48, 1.76, 29.32], [-1.86, 3.23, 6.75], [0.52, 9.28, 7.27], [1.89, 7.29, 7.42], [-0.48, 6.75, 8.02], [-2.8, 5.0, 8.15], [-1.78, 2.42, 8.96], [-0.39, 4.45, 8.69], [0.44, 8.38, 9.49], [-1.91, 6.61, 9.94], [-4.16, 5.86, 10.53], [-2.75, 3.95, 10.53], [-0.56, 3.34, 11.34], [1.8, 8.31, 11.42], [-1.79, 5.78, 12.19], [-0.41, 1.08, 12.19], [-4.29, 4.99, 12.78], [-1.94, 3.32, 13.27], [0.56, 9.17, 13.85], [1.94, 7.23, 13.85], [4.14, 6.65, 14.65], [-2.92, 4.99, 14.72], [-1.79, 2.46, 15.52], [-0.41, 4.4, 15.52], [0.41, 8.31, 16.1], [2.76, 6.65, 16.59], [-4.14, 5.85, 17.18], [-2.76, 3.91, 17.18], [-0.56, 3.32, 17.98], [1.79, 8.31, 18.04], [-1.79, 5.78, 18.84], [-0.41, 1.08, 18.84], [-4.29, 4.99, 19.42], [-1.94, 3.32, 19.92], [0.56, 9.17, 20.5], [1.94, 7.23, 20.5], [4.14, 6.65, 21.3], [-2.92, 4.99, 21.37], [-1.79, 2.46, 22.16], [-0.41, 4.4, 22.16], [0.41, 8.31, 22.75], [2.76, 6.65, 23.24], [-4.14, 5.85, 23.83], [-2.76, 3.91, 23.83], [-0.57, 3.33, 24.6], [1.79, 8.31, 24.68], [-1.78, 5.78, 25.5], [-0.4, 1.05, 25.47], [-4.27, 5.01, 26.08], [-1.93, 3.3, 26.55], [0.56, 9.17, 27.11], [1.99, 7.17, 27.26], [4.2, 6.62, 27.93], [-2.91, 4.93, 28.01], [-1.77, 2.41, 28.85], [-0.39, 4.32, 28.6], [0.67, 8.27, 29.28], [2.68, 4.19, 53.96], [-4.19, 11.53, 53.11], [1.39, 7.6, 53.12], [-3.68, 8.68, 51.97], [1.2, 5.24, 51.87], [-0.74, 9.09, 51.01], [-4.98, 12.09, 50.73], [-0.74, 6.61, 49.91], [-4.62, 9.32, 49.65], [-1.97, 9.96, 48.84], [1.56, 4.97, 47.88], [1.29, 7.66, 47.11], [-4.29, 11.6, 46.89], [-1.46, 7.11, 46.01], [2.85, 4.05, 45.72], [-2.14, 10.1, 45.02], [2.16, 7.05, 44.74], [-4.4, 9.21, 43.86], [-0.59, 6.49, 43.64], [-0.84, 9.19, 42.86], [2.68, 4.21, 41.9], [-4.12, 11.48, 41.13], [1.48, 7.55, 40.91], [-3.71, 8.72, 40.02], [1.38, 5.13, 39.73], [-0.68, 9.05, 39.04], [-4.97, 12.09, 38.75], [-0.76, 6.62, 37.88], [-4.58, 9.33, 37.65], [-1.97, 9.96, 36.87], [1.66, 5.29, 35.7], [0.82, 8.25, 34.81], [-4.01, 11.83, 34.71], [-1.4, 7.28, 33.99], [2.96, 4.38, 33.58], [-2.05, 11.32, 32.88], [2.26, 7.46, 32.64], [-5.59, 9.01, 31.18], [-1.57, 6.67, 30.36], [-0.64, 9.09, 31.05], [0.33, 0.87, 53.96], [-6.54, 8.21, 53.11], [-0.96, 4.27, 53.12], [-6.03, 5.36, 51.97], [-1.15, 1.92, 51.87], [-3.09, 5.77, 51.01], [-7.33, 8.77, 50.73], [-3.09, 3.28, 49.91], [-6.97, 5.99, 49.65], [-4.32, 6.64, 48.84], [-0.79, 1.65, 47.88], [-1.06, 4.34, 47.11], [-6.64, 8.28, 46.89], [-3.81, 3.79, 46.01], [0.5, 0.73, 45.72], [-4.49, 6.78, 45.02], [-0.19, 3.73, 44.74], [-6.75, 5.89, 43.86], [-2.94, 3.17, 43.64], [-3.2, 5.87, 42.86], [0.33, 0.88, 41.9], [-6.47, 8.15, 41.13], [-0.87, 4.22, 40.91], [-6.06, 5.4, 40.02], [-0.97, 1.8, 39.73], [-3.03, 5.73, 39.04], [-7.32, 8.77, 38.75], [-3.11, 3.29, 37.88], [-6.93, 6.01, 37.65], [-4.32, 6.64, 36.87], [-0.63, 1.92, 35.87], [-0.85, 4.8, 34.95], [-6.47, 8.58, 34.71], [-4.53, 4.19, 34.14], [0.26, 1.24, 33.64], [-5.06, 7.09, 33.01], [0.09, 3.95, 32.58], [-4.12, 12.38, 30.11], [-2.29, 3.13, 31.27], [-4.39, 5.64, 30.1]], "largest_force_eV_per_A": 0.058}, "notes_on_the_results": {"warnings": ["Alone, the slab of RuSi has states deep in its gap, as a face that isn't fully reconstructed does. Its bare levels, the dipole and the work may therefore be far from a real surface's, and so may the line-up where the crystals hardly bond.", "The joined cell has next to no gap in r²SCAN, so the offsets depend on how the states there are filled.", "The joined cell has rearranged, moving an atom of Se in Sb₂Se₃ by 2.7 Å, and another search could end elsewhere.", "The crystals have begun to react or mix, and the values include that. These atoms have lost at least half of their shortest bonds to their own crystal, and are bonded to the other: 1 Se of Sb₂Se₃ (from Sb to Si)."]}, "run_times": ["structure search with the learned potential PET-MAD and D3 (248 atoms): 460 s on 16 vCPUs (AMD EPYC).", "r²SCAN+rVV10 potentials and edges of a bulk crystal in our DFT code, 2 runs (8 to 20 atoms): 6 to 27 s each on 16 vCPUs (AMD EPYC).", "HSE06 band edges of a bulk crystal in our DFT code, 2 runs (8 to 20 atoms): 9 to 43 s each on 16 vCPUs (AMD EPYC).", "r²SCAN+rVV10 relaxation of a slab in our DFT code, 3 runs (80 to 248 atoms): 141 to 2,161 s each on 16 vCPUs (AMD EPYC).", "r²SCAN+rVV10 single point of a slab in our DFT code (248 atoms): 384 s on 60 vCPUs (AMD EPYC).", "r²SCAN+rVV10 single point of a slab in our DFT code, 2 runs (80 to 168 atoms): 95 to 276 s each on 16 vCPUs (AMD EPYC, Intel Xeon)."]}